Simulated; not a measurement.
{"material": "I4₁/amd YSi₂(001) on Imma Zn₂SnO₄(001) [spinel (100)]", "family": "metals on semiconductors and insulators", "design": {"substrate": "Zn2SnO4", "film": "YSi2", "fit": 1}, "method": "One abrupt interface between two stoichiometric slabs in vacuum, at 0 K, with the film strained to the substrate. Indices are on the axes of each space group's standard setting. Each crystal was relaxed beforehand in r²SCAN+rVV10 in VASP. The learned potential PET-MAD ranked its faces and endings, and with D3 chose the arrangement, and but for magnetic metals and some other magnets set the film's thinning and inner displacements and each slab's far face, which DFT holds as they are. r²SCAN+rVV10 in our DFT code (PAW, 480 eV, dipole correction) relaxed up to 6 Å on each side of the interface, and the same atoms of each slab alone, for up to three pairs of endings. The values are those of the pair with the highest work of separation less the cost of its two cuts, which is the potential's less what the bare slabs gain in DFT. Band edges are those of the unstrained bulk crystals in HSE06, plus any spin–orbit shift from r²SCAN in VASP, lined up by the atoms' potentials in each slab's middle, and followed to the interface along any field there.", "check_against_measurements": {"summary": "The barriers were compared with published measurements on 249 pairs, whatever face was measured and with a pair's two barriers related by its measured gap, and were 0.45 eV off for electrons and 0.53 for holes (root mean square), with the largest misses on wide gaps. Their differences between two substrates under one metal beat predicting none, though for electrons only narrowly without the gaps of over 5 eV, but those between two metals on one substrate didn't: they were 0.44 eV off against 0.38, though 70% of those measured at 0.2 eV or more had the right sign. The works were compared with those of 62 pairs, mostly from liquid drops on ceramics or glass and then raised by 28% (the median by which the solid metals' calculated surface energies exceed their liquids' measured surface tensions), and were 0.76 J/m² too high on average, most of all on nitrides, SiC and diamond, and their differences were worse than predicting none (1.04 against 0.54 J/m²). The dipole is unchecked. Where two metals' barriers were calculated to differ by 0.65 eV or more, the measured difference was typically a third of that, so a ranking of metals is the calculation's, and may not hold in real contacts. The 25 electron barriers that were calculated at 0.6 eV or less, with 1.5 eV or more for holes, were 0.5 eV too low on average. About a fifth of the library was added after this comparison: most of its magnets, ordered alloys and semimetals, every crystal of over 24 atoms, and those with Pr, Nd or a noble gas. Eleven electron barriers with those metals, seven of them Cr's, were then 0.77 eV off, or 0.43 without Cr on BN, which was 2.2 eV too low. Three more were stopped unfinished.", "properties": {"electron barrier": {"bar": "missed, with an error in a change of substrate of 0.63 eV, against a bar of 0.40 and 1.31 for predicting no change", "least_change_taken_as_resolved": "0.65 eV"}, "hole barrier": {"bar": "missed, with an error in a change of substrate of 0.80 eV, against a bar of 0.40 and 1.71 for predicting no change", "least_change_taken_as_resolved": "0.8 eV"}}, "failed": {"a barrier's change between two metals on one substrate": "an error of 0.44 eV, against a bar of 0.40 and 0.38 for predicting no change", "work of separation": "an error in a change of 1.04 J/m², against a bar of 0.45 and 0.54 for predicting no change"}}, "known_limit": "Against measurements of liquid metals on crystals with a gap, this method's works of separation did worse than predicting no change. They are those of ideal, clean faces, and can be many times the measured ones, above all on diamond, SiC and nitrides. Our DFT code often warns that a k-mesh, which is shifted off Γ, lacks the crystal's symmetry. For 107 bulk crystals with that warning, the HSE06 gaps were within 0.1 eV of VASP's. Its effect on the slabs is untested.", "warnings": ["Zn₂SnO₄ is a small ordered cell, which stands for a crystal whose mixed atoms are usually disordered. Its gap and band edges may differ from a random one's by a few tenths of an eV.", "Nothing tests how far the two crystals would react in time, or whether this interface could be grown. Other faces, endings or oxygen contents can give very different values."], "caution": "Some of these results are doubtful; see the notes after them.", "substrate": {"formula": "Zn2SnO4", "space_group": "Imma", "lattice_lengths_A": [5.984, 6.236, 8.66], "face": "(001)", "cells_in_the_ending": 1, "outer_planes_before_relaxing": "Zn, Zn₂O₄ at 0.9 Å, Zn at 1.9 Å", "on_the_relaxed_bare_face": "each element's outermost atom lies at a depth of 0.0 Å for Zn, 0.0 Å for O and 2.5 Å for Sn", "hse06_gap_eV": 2.82, "r2scan_rvv10_gap_without_spin_orbit_coupling_eV": 1.53, "spin_orbit_coupling_included": true, "bare_ionisation_energy_eV": 6.92, "bare_electron_affinity_eV": 4.1}, "film": {"formula": "YSi2", "space_group": "I4_1/amd", "lattice_lengths_A": [3.953, 3.953, 14.593], "face": "(001)", "cells_in_the_ending": 1, "outer_planes_before_relaxing": "Si, Y at 1.2 Å, Si at 2.4 Å", "on_the_relaxed_bare_face": "each element's outermost atom lies at a depth of 0.0 Å for Si and 1.2 Å for Y", "note": "The lattice lengths are the unstrained crystal's, and the bare levels the strained film's.", "bare_work_function_eV": 4.55}, "fit": "5 cells of YSi₂(001) on 2 of Zn₂SnO₄(001), with [120] along [110], in 74.6 Å² and 228 atoms; the film is strained by −0.2% and −4.2% in the plane and +3.1% along its normal", "values": {"electron_barrier_eV": 0.04, "hole_barrier_eV": 2.78, "work_of_separation_J_per_m2": 1.77, "shortest_distance_across_A": 1.69, "interface_dipole_eV": 0.4}, "standard_errors": {"electron_barrier_eV": 0.2, "hole_barrier_eV": 0.2, "interface_dipole_eV": 0.2}, "definitions": {"electron_barrier_eV": "The substrate's conduction edge less the Fermi level.", "hole_barrier_eV": "The Fermi level less the substrate's valence edge.", "work_of_separation_J_per_m2": "The energy to part the interface into two relaxed slabs, with the film still strained.", "shortest_distance_across_A": "The shortest distance between an atom of the substrate and one of the film.", "interface_dipole_eV": "How far joining raises the film's levels against the substrate's, from where a common vacuum level puts them.", "standard_errors": "Rough allowances for tied endings, a field in a slab, charge in r²SCAN's bands or a semimetal's gap on the k-mesh. They aren't statistical, and leave out the method's own error."}, "search": ["the learned potential PET-MAD, with D3's dispersion, relaxed 32 placings of 2 pairs of endings, and has a work of separation of 1.74 J/m² for this one", "Zn₂SnO₄ ends, before relaxing and in one cell of its face, in Zn, Zn₂O₄ at 0.9 Å, Zn at 1.9 Å", "YSi₂ ends, before relaxing and in one cell of its face, in Si, Y at 1.2 Å, Si at 2.4 Å", "Zn₂SnO₄'s indices are on its ordered cell's axes, and its (001) is the (100) face of its parent spinel"], "other_endings": ["in the same DFT with Zn₂SnO₄ ending in Sn₂O₄, Zn at 1.2 Å, Zn₂O₄ at 2.2 Å, which ranks 0.12 J/m² behind: electron barrier 0.10 eV, hole barrier 2.72 eV, dipole +0.50 eV and work of separation 1.64 J/m², with a bare ionisation energy of 6.77 eV for Zn₂SnO₄ and Si–O nearest across (its joined cell's furthest atom, of Si, moved 2.52 Å; less sure, for charge in r²SCAN's own bands, states deep in a bare slab's gap, a rearranged joined cell and the start of a reaction or of mixing)"], "bonding": "shortest distance across 1.69 Å (Si–O, the film's atom first); contacts within 1.17 times their covalent radii and 0.7 Å of both atoms' shortest: Si–O 4.0 per nm² at 1.69–1.74 Å, Y–O 1.3 per nm² at 2.10 Å, Si–Zn 2.7 per nm² at 2.47–2.52 Å, Y–Zn 2.7 per nm² at 3.27–3.64 Å", "structure": {"cell_A": [[5.984, 6.236, 0.0], [-5.984, 6.236, 0.0], [0.0, 0.0, 53.76]], "symbols": "O O Sn Sn O O Zn O O Zn Zn O O Zn O O Sn Sn O O Zn O O Zn Zn O O Zn O O Sn Sn O O Zn O O Zn Zn O O Zn O O Sn Sn O O Zn O O Zn Zn O O Zn O O Sn Sn O O Zn O O Zn Zn O O Zn O O Sn Sn O O Zn O O Zn Zn O O Zn O O Sn Sn O O Zn O O Zn Zn O O Zn O O Sn Sn O O Zn O O Zn Zn O O Zn O O Sn Sn O O Zn O O Zn Zn O O Zn O O Sn Sn O O Zn O O Zn Zn O O Zn O O Sn Sn O O Zn O O Zn Zn O O Zn O O Sn Sn O O Zn O O Zn Zn O O Zn Si Y Si Si Y Si Si Y Si Si Y Si Si Y Si Si Y Si Si Y Si Si Y Si Si Y Si Si Y Si Si Y Si Si Y Si Si Y Si Si Y Si Si Y Si Si Y Si Si Y Si Si Y Si Si Y Si Si Y Si", "substrate_atoms": 168, "positions_from_the_learned_potential_A": [[-1.34, 10.91, 7.11], [1.34, 4.68, 7.11], [-0.0, 12.47, 7.32], [-0.0, 3.12, 7.32], [1.32, 1.56, 7.18], [-1.32, 7.79, 7.18], [2.99, 4.67, 8.29], [-0.0, 0.1, 9.33], [-0.0, 3.01, 9.33], [-4.46, 7.79, 9.32], [-1.53, 7.79, 9.32], [-3.0, 9.27, 9.45], [-3.0, 6.32, 9.44], [-0.0, 4.68, 10.36], [-4.38, 7.79, 11.49], [-1.6, 7.79, 11.49], [-2.99, 9.35, 11.5], [-2.99, 6.24, 11.5], [4.38, 4.68, 11.54], [1.6, 4.68, 11.54], [0.0, 1.56, 12.72], [2.99, 3.22, 13.54], [2.99, 6.13, 13.54], [-1.5, 10.91, 13.66], [1.5, 4.68, 13.66], [0.0, 6.13, 13.79], [0.0, 3.22, 13.79], [-2.99, 7.79, 14.61], [-1.4, 10.91, 15.82], [1.4, 4.68, 15.82], [-5.98, 6.24, 15.83], [0.0, 3.12, 15.83], [1.4, 1.56, 15.83], [-1.4, 7.79, 15.83], [2.99, 4.68, 17.05], [0.0, 0.11, 17.87], [0.0, 3.01, 17.87], [-4.49, 7.79, 17.99], [-1.5, 7.79, 17.99], [-2.99, 9.25, 18.12], [-2.99, 6.34, 18.12], [0.0, 4.68, 18.94], [-4.39, 7.79, 20.15], [-1.59, 7.79, 20.15], [-2.99, 9.35, 20.16], [-2.99, 6.24, 20.16], [4.39, 4.68, 20.16], [1.59, 4.68, 20.16], [0.0, 1.56, 21.38], [2.99, 3.22, 22.2], [2.99, 6.13, 22.2], [-1.5, 10.91, 22.32], [1.5, 4.68, 22.32], [0.0, 6.13, 22.45], [0.0, 3.22, 22.45], [-2.99, 7.79, 23.26], [-1.4, 10.91, 24.48], [1.4, 4.68, 24.48], [-5.98, 6.24, 24.49], [0.0, 3.12, 24.49], [1.4, 1.56, 24.49], [-1.4, 7.79, 24.49], [2.99, 4.68, 25.71], [-0.0, 0.11, 26.54], [-0.0, 3.01, 26.54], [1.49, 1.55, 26.63], [-1.51, 7.79, 26.6], [-3.01, 9.24, 26.77], [-3.01, 6.33, 26.8], [-0.01, 4.68, 27.55], [-4.4, 7.8, 28.86], [-1.62, 7.79, 28.78], [2.98, 3.12, 28.78], [-3.0, 6.23, 28.82], [4.41, 4.67, 28.86], [1.58, 4.69, 28.81], [-0.01, 1.67, 30.08], [2.96, 3.21, 30.82], [2.97, 6.1, 30.84], [4.46, 4.7, 31.03], [1.47, 4.69, 30.89], [-0.02, 6.19, 31.04], [0.01, 3.35, 31.3], [-3.31, 7.73, 31.97], [-1.34, 4.68, 7.11], [1.34, 10.91, 7.11], [-0.0, 6.23, 7.32], [-0.0, 9.36, 7.32], [1.32, 7.79, 7.18], [-1.32, 1.56, 7.18], [-2.99, 4.67, 8.29], [-0.0, 6.34, 9.33], [-0.0, 9.25, 9.33], [1.52, 7.79, 9.32], [4.45, 7.79, 9.32], [2.99, 9.27, 9.45], [2.99, 6.32, 9.44], [-0.0, 10.91, 10.36], [1.6, 7.79, 11.49], [4.38, 7.79, 11.49], [2.99, 9.35, 11.5], [2.99, 6.24, 11.5], [-1.6, 4.68, 11.54], [-4.38, 4.68, 11.54], [0.0, 7.79, 12.72], [-2.99, 3.22, 13.54], [-2.99, 6.13, 13.54], [-1.5, 4.68, 13.66], [-4.49, 4.68, 13.66], [0.0, 12.37, 13.79], [0.0, 9.46, 13.79], [2.99, 7.79, 14.61], [-1.4, 4.68, 15.82], [1.4, 10.91, 15.82], [0.0, 6.24, 15.83], [0.0, 9.35, 15.83], [1.4, 7.79, 15.83], [-1.4, 1.56, 15.83], [-2.99, 4.68, 17.05], [0.0, 6.34, 17.87], [0.0, 9.25, 17.87], [1.5, 7.79, 17.99], [-1.5, 1.56, 17.99], [2.99, 9.25, 18.12], [2.99, 6.34, 18.12], [0.0, 10.91, 18.94], [1.59, 7.79, 20.15], [4.39, 7.79, 20.15], [-2.99, 3.12, 20.16], [2.99, 6.24, 20.16], [-1.59, 4.68, 20.16], [-4.39, 4.68, 20.16], [0.0, 7.79, 21.38], [-2.99, 3.22, 22.2], [-2.99, 6.13, 22.2], [-1.5, 4.68, 22.32], [-4.49, 4.68, 22.32], [0.0, 12.37, 22.45], [0.0, 9.46, 22.45], [2.99, 7.79, 23.26], [-1.4, 4.68, 24.48], [1.4, 10.91, 24.48], [0.0, 6.24, 24.49], [0.0, 9.35, 24.49], [1.4, 7.79, 24.49], [-1.4, 1.56, 24.49], [-2.99, 4.68, 25.71], [-0.0, 6.35, 26.54], [-0.0, 9.24, 26.54], [1.5, 7.8, 26.62], [-1.5, 1.57, 26.61], [3.0, 9.25, 26.8], [3.01, 6.35, 26.78], [-0.0, 10.92, 27.56], [1.62, 7.8, 28.82], [4.41, 7.81, 28.86], [-2.97, 3.12, 28.82], [3.02, 6.24, 28.8], [-1.58, 4.68, 28.88], [-4.4, 4.66, 28.86], [-0.03, 7.85, 29.89], [-3.03, 3.22, 30.91], [-2.96, 6.07, 30.89], [-1.47, 4.67, 30.99], [1.47, 10.87, 30.92], [0.02, 12.36, 31.1], [-0.07, 9.47, 31.15], [2.59, 7.75, 31.98], [0.13, 6.56, 46.65], [2.53, 7.81, 45.51], [0.14, 6.56, 44.35], [1.94, 5.94, 43.02], [0.74, 8.43, 41.83], [1.94, 5.94, 40.67], [2.53, 7.81, 39.39], [0.14, 6.55, 38.19], [2.53, 7.83, 37.05], [0.74, 8.39, 35.67], [2.06, 5.92, 34.8], [3.31, 3.51, 33.48], [3.73, 5.32, 46.65], [0.14, 0.33, 45.51], [3.73, 5.32, 44.35], [-0.46, 10.93, 43.02], [4.33, 7.19, 41.83], [-0.45, 10.93, 40.67], [0.14, 0.33, 39.39], [3.73, 5.31, 38.21], [0.24, 0.38, 37.05], [4.45, 7.37, 35.84], [-0.47, 10.94, 34.85], [0.19, 9.01, 32.8], [-1.06, 2.82, 46.65], [1.33, 4.07, 45.51], [-1.06, 2.82, 44.35], [0.74, 2.2, 43.02], [-0.45, 4.69, 41.83], [0.74, 2.2, 40.67], [1.34, 4.07, 39.39], [-1.07, 2.84, 38.28], [1.25, 4.02, 37.04], [-0.52, 4.66, 35.65], [0.46, 3.04, 33.4], [-5.46, 6.44, 32.73], [-3.46, 7.81, 46.65], [-1.06, 9.06, 45.51], [-3.45, 7.81, 44.35], [-1.65, 7.19, 43.02], [3.14, 3.44, 41.83], [-1.65, 7.19, 40.67], [-1.06, 9.06, 39.39], [-3.43, 7.81, 38.26], [-1.04, 9.03, 37.05], [3.05, 3.34, 35.78], [-1.62, 7.23, 34.72], [0.34, 6.69, 32.64], [1.33, 10.3, 46.65], [-2.26, 5.32, 45.51], [1.34, 10.31, 44.35], [-2.85, 3.45, 43.02], [-4.05, 5.94, 41.83], [-2.85, 3.44, 40.67], [-2.25, 5.32, 39.39], [1.34, 10.3, 38.23], [-2.32, 5.33, 37.01], [-4.06, 6.09, 35.53], [-2.99, 3.48, 34.71], [4.42, 7.25, 33.56]], "relaxed_positions_A": [[-1.34, 10.91, 7.11], [1.34, 4.68, 7.11], [-0.0, 12.47, 7.32], [-0.0, 3.12, 7.32], [1.32, 1.56, 7.18], [-1.32, 7.79, 7.18], [2.99, 4.67, 8.29], [-0.0, 0.1, 9.33], [-0.0, 3.01, 9.33], [-4.46, 7.79, 9.32], [-1.53, 7.79, 9.32], [-3.0, 9.27, 9.45], [-3.0, 6.32, 9.44], [-0.0, 4.68, 10.36], [-4.38, 7.79, 11.49], [-1.6, 7.79, 11.49], [-2.99, 9.35, 11.5], [-2.99, 6.24, 11.5], [4.38, 4.68, 11.54], [1.6, 4.68, 11.54], [0.0, 1.56, 12.72], [2.99, 3.22, 13.54], [2.99, 6.13, 13.54], [-1.5, 10.91, 13.66], [1.5, 4.68, 13.66], [0.0, 6.13, 13.79], [0.0, 3.22, 13.79], [-2.99, 7.79, 14.61], [-1.4, 10.91, 15.82], [1.4, 4.68, 15.82], [-5.98, 6.24, 15.83], [0.0, 3.12, 15.83], [1.4, 1.56, 15.83], [-1.4, 7.79, 15.83], [2.99, 4.68, 17.05], [0.0, 0.11, 17.87], [0.0, 3.01, 17.87], [-4.49, 7.79, 17.99], [-1.5, 7.79, 17.99], [-2.99, 9.25, 18.12], [-2.99, 6.34, 18.12], [0.0, 4.68, 18.94], [-4.39, 7.79, 20.15], [-1.59, 7.79, 20.15], [-2.99, 9.35, 20.16], [-2.99, 6.24, 20.16], [4.39, 4.68, 20.16], [1.59, 4.68, 20.16], [0.0, 1.56, 21.38], [2.99, 3.22, 22.2], [2.99, 6.13, 22.2], [-1.5, 10.91, 22.32], [1.5, 4.68, 22.32], [0.0, 6.13, 22.45], [0.0, 3.22, 22.45], [-2.99, 7.79, 23.26], [-1.4, 10.91, 24.48], [1.4, 4.68, 24.48], [-5.98, 6.24, 24.49], [0.0, 3.12, 24.49], [1.4, 1.56, 24.49], [-1.4, 7.79, 24.49], [2.99, 4.68, 25.71], [-0.02, 0.1, 26.52], [-0.01, 3.0, 26.51], [1.48, 1.53, 26.66], [-1.53, 7.78, 26.61], [-3.01, 9.24, 26.74], [-3.01, 6.33, 26.8], [-0.06, 4.68, 27.53], [-4.4, 7.77, 28.82], [-1.62, 7.8, 28.76], [2.97, 3.12, 28.76], [-2.97, 6.21, 28.85], [4.38, 4.67, 28.84], [1.57, 4.69, 28.71], [-0.01, 1.65, 30.03], [2.87, 3.22, 30.77], [2.87, 6.07, 30.81], [4.31, 4.68, 31.11], [1.23, 4.68, 30.7], [-0.03, 6.24, 31.01], [-0.02, 3.25, 31.17], [-3.43, 7.75, 31.95], [-1.34, 4.68, 7.11], [1.34, 10.91, 7.11], [-0.0, 6.23, 7.32], [-0.0, 9.36, 7.32], [1.32, 7.79, 7.18], [-1.32, 1.56, 7.18], [-2.99, 4.67, 8.29], [-0.0, 6.34, 9.33], [-0.0, 9.25, 9.33], [1.52, 7.79, 9.32], [4.45, 7.79, 9.32], [2.99, 9.27, 9.45], [2.99, 6.32, 9.44], [-0.0, 10.91, 10.36], [1.6, 7.79, 11.49], [4.38, 7.79, 11.49], [2.99, 9.35, 11.5], [2.99, 6.24, 11.5], [-1.6, 4.68, 11.54], [-4.38, 4.68, 11.54], [0.0, 7.79, 12.72], [-2.99, 3.22, 13.54], [-2.99, 6.13, 13.54], [-1.5, 4.68, 13.66], [-4.49, 4.68, 13.66], [0.0, 12.37, 13.79], [0.0, 9.46, 13.79], [2.99, 7.79, 14.61], [-1.4, 4.68, 15.82], [1.4, 10.91, 15.82], [0.0, 6.24, 15.83], [0.0, 9.35, 15.83], [1.4, 7.79, 15.83], [-1.4, 1.56, 15.83], [-2.99, 4.68, 17.05], [0.0, 6.34, 17.87], [0.0, 9.25, 17.87], [1.5, 7.79, 17.99], [-1.5, 1.56, 17.99], [2.99, 9.25, 18.12], [2.99, 6.34, 18.12], [0.0, 10.91, 18.94], [1.59, 7.79, 20.15], [4.39, 7.79, 20.15], [-2.99, 3.12, 20.16], [2.99, 6.24, 20.16], [-1.59, 4.68, 20.16], [-4.39, 4.68, 20.16], [0.0, 7.79, 21.38], [-2.99, 3.22, 22.2], [-2.99, 6.13, 22.2], [-1.5, 4.68, 22.32], [-4.49, 4.68, 22.32], [0.0, 12.37, 22.45], [0.0, 9.46, 22.45], [2.99, 7.79, 23.26], [-1.4, 4.68, 24.48], [1.4, 10.91, 24.48], [0.0, 6.24, 24.49], [0.0, 9.35, 24.49], [1.4, 7.79, 24.49], [-1.4, 1.56, 24.49], [-2.99, 4.68, 25.71], [-0.0, 6.36, 26.51], [-0.01, 9.25, 26.52], [1.5, 7.83, 26.65], [-1.51, 1.58, 26.63], [3.0, 9.26, 26.81], [3.0, 6.35, 26.76], [-0.01, 10.91, 27.58], [1.62, 7.82, 28.79], [4.39, 7.79, 28.84], [-2.93, 3.14, 28.87], [3.0, 6.24, 28.79], [-1.6, 4.68, 28.78], [-4.41, 4.66, 28.84], [-0.02, 7.84, 29.86], [-3.16, 3.22, 30.93], [-3.08, 6.1, 30.89], [-1.97, 4.72, 31.93], [1.32, 10.84, 30.85], [-0.08, 12.32, 31.08], [-0.18, 9.42, 31.14], [2.54, 7.72, 32.0], [0.13, 6.44, 46.72], [2.53, 7.68, 45.58], [0.14, 6.44, 44.42], [1.93, 5.81, 43.09], [0.74, 8.31, 41.9], [1.94, 5.81, 40.75], [2.53, 7.68, 39.47], [0.14, 6.44, 38.27], [2.52, 7.73, 37.08], [0.72, 8.31, 35.68], [2.04, 5.82, 34.87], [3.25, 3.4, 33.48], [3.72, 5.19, 46.72], [0.14, 0.2, 45.58], [3.73, 5.19, 44.42], [-0.46, 10.8, 43.09], [4.33, 7.06, 41.9], [-0.46, 10.8, 40.75], [0.14, 0.2, 39.47], [3.73, 5.19, 38.29], [0.21, 0.28, 37.12], [4.42, 7.26, 35.88], [-0.49, 10.87, 34.86], [0.05, 8.95, 32.78], [-1.06, 2.69, 46.72], [1.33, 3.94, 45.58], [-1.06, 2.7, 44.42], [0.74, 2.07, 43.09], [-0.46, 4.56, 41.9], [0.74, 2.07, 40.75], [1.34, 3.94, 39.47], [-1.06, 2.72, 38.34], [1.29, 3.9, 37.1], [-0.49, 4.52, 35.78], [0.3, 3.15, 33.25], [-5.56, 6.44, 32.71], [-3.46, 7.68, 46.72], [-1.06, 8.93, 45.58], [-3.45, 7.68, 44.42], [-1.66, 7.06, 43.09], [3.13, 3.32, 41.9], [-1.65, 7.06, 40.75], [-1.06, 8.93, 39.47], [-3.42, 7.68, 38.32], [-1.05, 8.93, 37.07], [3.03, 3.19, 35.79], [-1.63, 7.04, 34.71], [0.33, 6.63, 32.61], [1.33, 10.18, 46.72], [-2.26, 5.19, 45.58], [1.33, 10.18, 44.42], [-2.85, 3.32, 43.09], [-4.05, 5.81, 41.9], [-2.85, 3.32, 40.75], [-2.26, 5.19, 39.47], [1.33, 10.18, 38.29], [-2.3, 5.21, 37.07], [-4.05, 5.96, 35.69], [-2.96, 3.4, 34.74], [4.38, 7.24, 33.59]], "largest_force_eV_per_A": 0.06}, "notes_on_the_results": {"warnings": ["The Fermi level has reached r²SCAN's own conduction band, whose carriers hold it back, so the barriers are less sure. The edges are read just behind the relaxed atoms.", "The joined cell has rearranged, moving an atom of Si in YSi₂ by 2.3 Å, and another search could end elsewhere."]}, "run_times": ["structure search with the learned potential PET-MAD and D3 (228 atoms): 766 s on 16 vCPUs (AMD EPYC).", "r²SCAN+rVV10 potentials and edges of a bulk crystal in our DFT code (14 atoms): 10 s on 16 vCPUs (AMD EPYC).", "HSE06 band edges of a bulk crystal in our DFT code (14 atoms): 15 s on 16 vCPUs (AMD EPYC).", "r²SCAN+rVV10 relaxation of a slab in our DFT code, 5 runs (60 to 228 atoms): 44 to 1,244 s each on 16 vCPUs (AMD EPYC, Intel Xeon).", "r²SCAN+rVV10 single point of a slab in our DFT code, 2 runs (228 atoms): 234 to 242 s each on 60 vCPUs (Intel Xeon).", "r²SCAN+rVV10 single point of a slab in our DFT code, 3 runs (60 to 168 atoms): 48 to 481 s each on 16 vCPUs (Intel Xeon)."]}